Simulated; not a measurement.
{"material": "F-43m InSb(100) on P4/nmm SrHCl(001)", "family": "junctions of semiconductors and insulators", "design": {"substrate": "SrHCl", "film": "InSb", "fit": 1}, "method": "One abrupt interface between two stoichiometric slabs in vacuum, at 0 K, with the film strained to the substrate. Indices are on the axes of each space group's standard setting. Each crystal was relaxed beforehand in r²SCAN+rVV10 in VASP. The learned potential PET-MAD ranked its faces and endings, and with D3 chose the arrangement, and but for magnetic metals and some other magnets set the film's thinning and inner displacements and each slab's far face, which DFT holds as they are. r²SCAN+rVV10 in our DFT code (PAW, 480 eV, dipole correction) relaxed up to 6 Å on each side of the interface, and the same atoms of each slab alone, for up to three pairs of endings. The values are those of the pair with the highest work of separation less the cost of its two cuts, which is the potential's less what the bare slabs gain in DFT. Band edges are those of the unstrained bulk crystals in HSE06, plus any spin–orbit shift from r²SCAN in VASP, lined up by the atoms' potentials in each slab's middle, and followed to the interface along any field there.", "check_against_measurements": {"summary": "The valence offsets were compared with published measurements on 103 pairs, whatever face was measured, and the conduction offsets on 40, many of them derived from measured gaps. They were 0.91 and 0.93 eV off (root mean square). Half of the valence offsets were within 0.38 eV, but 19 missed by over 1 eV, and the worst by 3.9 eV. Sorted afterwards, those with a face that is said to be made neutral by a partly filled plane, or with a warning of a field, did no better than predicting no change, and those with a gap of over 6 eV were about 1.2 eV off. The work and the dipole are unchecked. About a fifth of the library was added after this comparison: most of its magnets, ordered alloys and semimetals, every crystal of over 24 atoms, and those with Pr, Nd or a noble gas.", "properties": {"valence offset": {"bar": "missed, with a mean error in a change of 0.92 eV, against a bar of 0.35 and 1.76 for predicting no change", "least_change_taken_as_resolved": "0.95 eV"}, "conduction offset": {"bar": "missed, with a mean error in a change of 0.70 eV, against a bar of 0.35 and 1.42 for predicting no change", "least_change_taken_as_resolved": "0.95 eV"}}}, "known_limit": "Our DFT code often warns that a k-mesh, which is shifted off Γ, lacks the crystal's symmetry. For 107 bulk crystals with that warning, the HSE06 gaps were within 0.1 eV of VASP's. Its effect on the slabs is untested.", "warnings": ["Nothing tests how far the two crystals would react in time, or whether this interface could be grown. Other faces, endings or oxygen contents can give very different values."], "caution": "Some of these results are doubtful; see the notes after them.", "substrate": {"formula": "SrHCl", "space_group": "P4/nmm", "lattice_lengths_A": [4.085, 4.085, 6.942], "face": "(001)", "cells_in_the_ending": 1, "outer_planes_before_relaxing": "Cl, Sr at 1.0 Å, H₂ at 2.4 Å", "on_the_relaxed_bare_face": "each element's outermost atom lies at a depth of 0.0 Å for Cl, 1.1 Å for Sr and 2.5 Å for H", "hse06_gap_eV": 5.04, "r2scan_rvv10_gap_without_spin_orbit_coupling_eV": 4.34, "spin_orbit_coupling_included": true, "bare_ionisation_energy_eV": 6.93, "bare_electron_affinity_eV": 1.88}, "film": {"formula": "InSb", "space_group": "F-43m", "lattice_lengths_A": [6.528, 6.528, 6.528], "face": "(100)", "cells_in_the_ending": 2, "outer_planes_before_relaxing": "In, Sb₂ at 1.6 Å", "on_the_relaxed_bare_face": "each element's outermost atom lies at a depth of 0.0 Å for In and 0.1 Å for Sb", "note": "The lattice lengths are the unstrained crystal's, and the bare levels the strained film's.", "hse06_gap_eV": 0.09, "r2scan_rvv10_gap_without_spin_orbit_coupling_eV": 0.09, "spin_orbit_coupling_included": true, "bare_ionisation_energy_eV": 4.4, "bare_electron_affinity_eV": 4.31}, "fit": "4 cells of InSb(100) on 5 of SrHCl(001), with [01-1] along [120], in 83.4 Å² and 146 atoms; the film is strained by −1.1% and −1.1% in the plane and +1.3% along its normal", "values": {"valence_offset_eV": 2.7, "conduction_offset_eV": -2.25, "work_of_separation_J_per_m2": 0.2, "shortest_distance_across_A": 3.13, "interface_dipole_eV": 0.17, "alignment": "straddling (type I), with the lower conduction edge in InSb and the higher valence edge in InSb"}, "standard_errors": {}, "definitions": {"valence_offset_eV": "The film's valence edge less the substrate's.", "conduction_offset_eV": "The film's conduction edge less the substrate's.", "work_of_separation_J_per_m2": "The energy to part the interface into two relaxed slabs, with the film still strained.", "shortest_distance_across_A": "The shortest distance between an atom of the substrate and one of the film.", "interface_dipole_eV": "How far joining raises the film's levels against the substrate's, from where a common vacuum level puts them."}, "search": ["the learned potential PET-MAD, with D3's dispersion, relaxed 32 placings of 2 pairs of endings, and has a work of separation of 0.22 J/m² for this one", "SrHCl ends, before relaxing and in one cell of its face, in Cl, Sr at 1.0 Å, H₂ at 2.4 Å", "InSb(100) is made neutral by a partly filled outer plane, and ends, before relaxing and in 2 cells of its face, in In, Sb₂ at 1.6 Å"], "other_endings": ["in the same DFT with InSb ending in Sb, In₂ at 1.6 Å, which ranks 0.28 J/m² behind: valence offset +2.21 eV, conduction offset −2.74 eV, dipole −0.13 eV and work of separation 0.20 J/m², with a bare ionisation energy of 4.59 eV for InSb and In–Cl nearest across (its joined cell's furthest atom, of In, moved 2.86 Å; less sure, for a rearranged joined cell and a rearranged bare slab)"], "bonding": "shortest distance across 3.13 Å (In–Cl, the film's atom first); contacts within 1.17 times their covalent radii and 0.7 Å of both atoms' shortest: none", "structure": {"cell_A": [[4.085, 8.169, 0.0], [-8.169, 4.085, 0.0], [0.0, 0.0, 56.0]], "symbols": "Cl Sr H H Sr Cl Cl Sr H H Sr Cl Cl Sr H H Sr Cl Cl Sr H H Sr Cl Cl Sr H H Sr Cl Cl Sr H H Sr Cl Cl Sr H H Sr Cl Cl Sr H H Sr Cl Cl Sr H H Sr Cl Cl Sr H H Sr Cl Cl Sr H H Sr Cl Cl Sr H H Sr Cl Cl Sr H H Sr Cl Cl Sr H H Sr Cl Cl Sr H H Sr Cl In Sb Sb In In Sb Sb In In Sb Sb In In Sb Sb In In Sb Sb In In Sb Sb In In Sb Sb In In Sb Sb In In Sb Sb In In Sb Sb In In Sb Sb In In Sb Sb In In Sb Sb In In Sb Sb In", "substrate_atoms": 90, "positions_from_the_learned_potential_A": [[-2.04, 4.09, 6.99], [-4.08, 6.13, 8.11], [-4.08, 4.09, 9.51], [-2.04, 6.13, 9.51], [-2.04, 4.09, 10.91], [-4.08, 6.13, 11.96], [-2.04, 4.08, 14.01], [-4.08, 6.13, 15.05], [-4.08, 4.08, 16.46], [-2.04, 6.13, 16.46], [-2.04, 4.08, 17.86], [-4.08, 6.13, 18.9], [-2.04, 4.08, 20.96], [-4.07, 6.11, 22.03], [-4.06, 4.05, 23.43], [-2.03, 6.11, 23.37], [-2.03, 4.08, 24.91], [-4.05, 6.2, 25.67], [-2.04, 8.17, 6.99], [-4.08, 10.21, 8.11], [-4.08, 8.17, 9.51], [-2.04, 10.21, 9.51], [-2.04, 8.17, 10.91], [-4.08, 10.21, 11.96], [-2.04, 8.17, 14.01], [-4.08, 10.21, 15.05], [-4.08, 8.17, 16.46], [-2.04, 10.21, 16.46], [-2.04, 8.17, 17.86], [-4.08, 10.21, 18.9], [-2.04, 8.17, 20.96], [-4.08, 10.24, 22.04], [-4.08, 8.17, 23.31], [-2.01, 10.23, 23.38], [-2.05, 8.18, 24.74], [-4.13, 10.21, 25.62], [-6.12, 4.09, 6.99], [0.0, 2.05, 8.11], [0.0, 0.0, 9.51], [-6.13, 6.13, 9.51], [-6.13, 4.09, 10.91], [-0.0, 2.04, 11.96], [-6.13, 4.08, 14.01], [-0.0, 2.04, 15.05], [0.0, 0.0, 16.46], [-6.13, 6.13, 16.46], [-6.13, 4.08, 17.86], [-0.0, 2.04, 18.9], [-6.13, 4.08, 20.96], [-0.01, 2.03, 22.02], [-0.0, 0.03, 23.41], [-6.14, 6.1, 23.37], [-6.1, 4.08, 24.84], [0.1, 1.99, 25.89], [2.04, 4.09, 6.99], [0.0, 6.13, 8.11], [0.0, 4.09, 9.51], [2.04, 6.13, 9.51], [2.04, 4.09, 10.91], [0.0, 6.13, 11.96], [2.04, 4.08, 14.01], [0.0, 6.13, 15.05], [-0.0, 4.08, 16.46], [2.04, 6.13, 16.46], [2.04, 4.08, 17.86], [0.0, 6.13, 18.9], [2.04, 4.08, 20.96], [-0.01, 6.13, 22.02], [-0.03, 4.06, 23.4], [2.01, 6.15, 23.35], [-6.12, 8.17, 24.7], [-0.02, 6.1, 25.78], [2.04, 8.17, 6.99], [-4.08, 2.05, 8.11], [0.0, 8.17, 9.51], [-2.04, 2.04, 9.51], [2.04, 8.17, 10.91], [0.0, 10.21, 11.96], [2.04, 8.17, 14.01], [0.0, 10.21, 15.05], [-0.0, 8.17, 16.46], [-2.04, 2.04, 16.46], [2.04, 8.17, 17.86], [0.0, 10.21, 18.9], [2.04, 8.17, 20.96], [-4.06, 2.05, 22.01], [0.01, 8.18, 23.4], [-2.04, 2.04, 23.47], [2.02, 8.15, 24.88], [-0.06, 10.19, 25.98], [-4.09, 7.72, 49.0], [-0.85, 4.0, 49.0], [-5.3, 5.31, 49.01], [-3.08, 4.64, 47.29], [1.01, 2.6, 47.29], [-0.03, 0.57, 45.61], [2.05, 4.64, 45.61], [-4.1, 7.71, 43.97], [-0.01, 5.66, 43.97], [-1.03, 3.62, 42.32], [-5.12, 5.66, 42.32], [-3.07, 4.64, 40.67], [1.01, 2.6, 40.67], [-0.01, 0.56, 39.02], [2.03, 4.64, 39.02], [-2.05, 1.58, 37.36], [-0.01, 5.66, 37.36], [-1.03, 3.62, 35.71], [-5.12, 5.66, 35.71], [-3.07, 4.64, 34.06], [1.01, 2.6, 34.06], [-0.04, 0.59, 32.44], [2.04, 4.62, 32.4], [-2.05, 1.64, 30.74], [-6.19, 3.57, 30.82], [-1.49, 3.92, 29.02], [-4.9, 5.41, 29.08], [0.84, 2.55, 28.88], [-2.05, 1.59, 49.0], [-2.89, 10.12, 49.0], [0.83, 7.35, 49.01], [3.05, 6.69, 47.29], [-1.03, 8.73, 47.29], [-2.07, 6.69, 45.61], [-4.08, 2.59, 45.61], [-2.05, 1.58, 43.97], [-6.14, 3.62, 43.97], [-3.07, 9.75, 42.32], [1.01, 7.71, 42.32], [3.05, 6.68, 40.67], [-1.03, 8.73, 40.67], [-2.05, 6.68, 39.02], [-4.1, 2.6, 39.02], [-4.1, 7.71, 37.36], [-6.14, 3.62, 37.36], [-3.07, 9.75, 35.71], [1.01, 7.71, 35.71], [3.05, 6.68, 34.06], [-1.03, 8.73, 34.06], [-2.01, 6.69, 32.41], [-4.1, 2.59, 32.44], [-4.1, 7.63, 30.75], [0.03, 5.7, 30.7], [-3.33, 9.83, 29.08], [1.55, 7.54, 29.01], [-0.85, 8.78, 28.93]], "relaxed_positions_A": [[-2.04, 4.09, 6.99], [-4.08, 6.13, 8.11], [-4.08, 4.09, 9.51], [-2.04, 6.13, 9.51], [-2.04, 4.09, 10.91], [-4.08, 6.13, 11.96], [-2.04, 4.08, 14.01], [-4.08, 6.13, 15.05], [-4.08, 4.08, 16.46], [-2.04, 6.13, 16.46], [-2.04, 4.08, 17.86], [-4.08, 6.13, 18.9], [-2.04, 4.08, 20.96], [-4.08, 6.11, 22.0], [-4.06, 4.05, 23.41], [-2.03, 6.1, 23.36], [-2.04, 4.09, 24.86], [-4.06, 6.19, 25.71], [-2.04, 8.17, 6.99], [-4.08, 10.21, 8.11], [-4.08, 8.17, 9.51], [-2.04, 10.21, 9.51], [-2.04, 8.17, 10.91], [-4.08, 10.21, 11.96], [-2.04, 8.17, 14.01], [-4.08, 10.21, 15.05], [-4.08, 8.17, 16.46], [-2.04, 10.21, 16.46], [-2.04, 8.17, 17.86], [-4.08, 10.21, 18.9], [-2.04, 8.17, 20.96], [-4.09, 10.23, 22.0], [-4.08, 8.17, 23.31], [-2.01, 10.22, 23.36], [-2.05, 8.17, 24.71], [-4.11, 10.2, 25.66], [-6.12, 4.09, 6.99], [0.0, 2.05, 8.11], [0.0, 0.0, 9.51], [-6.13, 6.13, 9.51], [-6.13, 4.09, 10.91], [0.0, 2.04, 11.96], [-6.13, 4.08, 14.01], [0.0, 2.04, 15.05], [0.0, 0.0, 16.46], [-6.13, 6.13, 16.46], [-6.13, 4.08, 17.86], [0.0, 2.04, 18.9], [-6.13, 4.08, 20.96], [-0.01, 2.04, 21.98], [-0.01, 0.03, 23.39], [-6.14, 6.11, 23.36], [-6.11, 4.07, 24.78], [0.1, 1.99, 25.93], [2.04, 4.09, 6.99], [0.0, 6.13, 8.11], [0.0, 4.09, 9.51], [2.04, 6.13, 9.51], [2.04, 4.09, 10.91], [0.0, 6.13, 11.96], [2.04, 4.08, 14.01], [0.0, 6.13, 15.05], [0.0, 4.08, 16.46], [2.04, 6.13, 16.46], [2.04, 4.08, 17.86], [0.0, 6.13, 18.9], [2.04, 4.08, 20.96], [-0.01, 6.12, 21.99], [-0.02, 4.06, 23.4], [2.01, 6.14, 23.35], [-6.12, 8.18, 24.7], [-0.02, 6.1, 25.82], [2.04, 8.17, 6.99], [-4.08, 2.05, 8.11], [0.0, 8.17, 9.51], [-2.04, 2.04, 9.51], [2.04, 8.17, 10.91], [0.0, 10.21, 11.96], [2.04, 8.17, 14.01], [0.0, 10.21, 15.05], [0.0, 8.17, 16.46], [-2.04, 2.04, 16.46], [2.04, 8.17, 17.86], [0.0, 10.21, 18.9], [2.04, 8.17, 20.96], [-4.07, 2.04, 21.98], [0.01, 8.18, 23.38], [-2.04, 2.04, 23.45], [2.02, 8.15, 24.84], [-0.06, 10.19, 25.98], [-4.08, 7.73, 49.14], [-0.84, 4.01, 49.15], [-5.29, 5.33, 49.15], [-3.07, 4.66, 47.44], [1.01, 2.62, 47.44], [-0.02, 0.58, 45.75], [2.05, 4.65, 45.75], [-4.09, 7.72, 44.12], [-0.01, 5.68, 44.12], [-1.03, 3.64, 42.47], [-5.11, 5.68, 42.47], [-3.07, 4.66, 40.81], [1.01, 2.62, 40.81], [-0.01, 0.57, 39.16], [2.03, 4.66, 39.16], [-2.05, 1.59, 37.51], [-0.01, 5.68, 37.51], [-1.03, 3.64, 35.85], [-5.11, 5.68, 35.85], [-3.07, 4.66, 34.2], [1.01, 2.62, 34.2], [-0.03, 0.6, 32.56], [2.03, 4.64, 32.53], [-2.05, 1.64, 30.86], [-6.15, 3.62, 30.93], [-1.48, 3.9, 29.1], [-4.79, 5.44, 29.16], [0.91, 2.55, 28.9], [-2.04, 1.61, 49.14], [-2.88, 10.14, 49.15], [0.83, 7.37, 49.15], [3.05, 6.7, 47.44], [-1.03, 8.74, 47.44], [-2.06, 6.71, 45.75], [-4.08, 2.61, 45.75], [-2.05, 1.59, 44.12], [-6.13, 3.64, 44.12], [-3.07, 9.76, 42.47], [1.01, 7.72, 42.47], [3.06, 6.7, 40.81], [-1.03, 8.74, 40.81], [-2.05, 6.7, 39.16], [-4.09, 2.62, 39.16], [-4.09, 7.72, 37.51], [-6.13, 3.64, 37.51], [-3.07, 9.76, 35.85], [1.01, 7.72, 35.85], [3.06, 6.7, 34.2], [-1.03, 8.74, 34.2], [-2.02, 6.71, 32.54], [-4.09, 2.6, 32.56], [-4.09, 7.68, 30.88], [0.02, 5.71, 30.83], [-3.43, 9.93, 29.18], [1.49, 7.56, 29.1], [-0.93, 8.84, 28.92]], "largest_force_eV_per_A": 0.051}, "notes_on_the_results": {"warnings": ["InSb's bare levels, and so the dipole, are those of its partly filled plane, and may be far from a real surface's. So may the line-up, where the crystals hardly bond.", "r²SCAN inverts InSb's bands, at least with spin–orbit coupling, so its shifts are those of its p and s levels at Γ, which were told apart once beforehand. Its edges are less sure for that.", "The joined cell has rearranged, moving an atom of In in InSb by 1.3 Å, and another search could end elsewhere.", "Alone, the slab of InSb has rearranged, moving an atom of In by 1.4 Å, much as in the joined cell. Its bare levels are that slab's, and the work is measured against it."]}, "run_times": ["structure search with the learned potential PET-MAD and D3 (146 atoms): 290 s on 16 vCPUs (AMD EPYC).", "r²SCAN+rVV10 potentials and edges of a bulk crystal in our DFT code, 2 runs (2 to 6 atoms): 5 to 6 s each on 16 vCPUs (AMD EPYC).", "HSE06 band edges of a bulk crystal in our DFT code, 2 runs (2 to 6 atoms): 6 to 14 s each on 16 vCPUs (AMD EPYC, Intel Xeon).", "r²SCAN+rVV10 relaxation of a slab in our DFT code, 5 runs (56 to 146 atoms): 32 to 961 s each on 16 vCPUs (AMD EPYC, Intel Xeon).", "r²SCAN+rVV10 single point of a slab in our DFT code, 5 runs (56 to 146 atoms): 11 to 167 s each on 16 vCPUs (AMD EPYC, Intel Xeon)."]}